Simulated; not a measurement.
{"formula": "Na2Al2SiS6", "space_group": "Cc", "property": "Bader charges", "method": {"name": "r²SCAN, with Bader's analysis of the density", "program": "our DFT code", "known_error": "In our tests on over 100 crystals, our DFT code's and VASP's mean charges of an element differed by 0.01 e in the median, and by about 0.3 e at most, in perchlorates, where our DFT code's match a calculation with all the electrons."}, "notes": ["Sites are numbered by element in the order of the structure's list, and are given only where an element's atoms differ by 0.05 e or more.", "A Bader charge is not an oxidation state: in a salt it's usually smaller, and in an alloy it also counts how the atoms share the space.", "Our own script averages the atoms' charges, and gives any maximum of the density on a bond between two like atoms of a non-metal or metalloid to those atoms.", "The remaining notes are on the crystal's structure and ground state.", "The gap in r²SCAN is typically 20 to 30% too narrow, by our tests."], "structure": {"cell": {"a": 11.3, "b": 7.994, "c": 11.666, "beta": 106.29}, "sites": [["Na", "4a", 0, 0.0573, 0], ["Na", "4a", 0.2185, 0.2698, 0.6831], ["Al", "4a", 0.0487, 0.4293, 0.3122], ["Al", "4a", 0.3712, 0.047, 0.0135], ["Si", "4a", 0.3067, 0.2163, 0.26], ["S", "4a", 0.0029, 0.2913, 0.8121], ["S", "4a", 0.0219, 0.299, 0.4736], ["S", "4a", 0.2294, 0.0193, 0.3363], ["S", "4a", 0.2377, 0.216, 0.0726], ["S", "4a", 0.2562, 0.447, 0.3282], ["S", "4a", 0.4354, 0.175, 0.6353]], "relaxed_in": "r²SCAN", "starting_structure": "a guess, made by putting other elements into another crystal's structure, and relaxing or resizing it with learned potentials"}, "values": {"mean_charges_e": {"Na": 0.87, "Al": 2.35, "Si": 2.72, "S": -1.53}, "charges_of_unlike_sites_e": {"S1": -1.5, "S2": -1.59, "S3": -1.5, "S4": -1.49, "S5": -1.5, "S6": -1.59}, "mean_basin_volumes_Å3": {"Na": 10.4, "Al": 5.2, "Si": 5.5, "S": 35.4}}, "ground_state": {"method": "r²SCAN", "program": "our DFT code", "energy_above_hull_meV_per_atom": 0, "magnetic_order": "none"}, "run_times": {"this_property": ["Our DFT code, r²SCAN single point with Bader charges (22 atoms, 96 k-points): 20 s on 16 vCPUs (Intel Xeon)."]}}